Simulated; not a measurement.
{"material": "Fdd2 Ag₂O₃(010) on F-43m BN(110)", "family": "junctions of semiconductors and insulators", "design": {"substrate": "BN F-43m", "film": "Ag2O3", "fit": 1}, "method": "One abrupt interface between two stoichiometric slabs in vacuum, at 0 K, with the film strained to the substrate. Indices are on the axes of each space group's standard setting. Each crystal was relaxed beforehand in r²SCAN+rVV10 in VASP. The learned potential PET-MAD ranked its faces and endings, and with D3 chose the arrangement, and but for magnetic metals and some other magnets set the film's thinning and inner displacements and each slab's far face, which DFT holds as they are. r²SCAN+rVV10 in our DFT code (PAW, 480 eV, dipole correction) relaxed up to 6 Å on each side of the interface, and the same atoms of each slab alone, for up to three pairs of endings. The values are those of the pair with the highest work of separation less the cost of its two cuts, which is the potential's less what the bare slabs gain in DFT. Band edges are those of the unstrained bulk crystals in HSE06, plus any spin–orbit shift from r²SCAN in VASP, lined up by the atoms' potentials in each slab's middle, and followed to the interface along any field there.", "check_against_measurements": {"summary": "The valence offsets were compared with published measurements on 103 pairs, whatever face was measured, and the conduction offsets on 40, many of them derived from measured gaps. They were 0.91 and 0.93 eV off (root mean square). Half of the valence offsets were within 0.38 eV, but 19 missed by over 1 eV, and the worst by 3.9 eV. Sorted afterwards, those with a face that is said to be made neutral by a partly filled plane, or with a warning of a field, did no better than predicting no change, and those with a gap of over 6 eV were about 1.2 eV off. The work and the dipole are unchecked. About a fifth of the library was added after this comparison: most of its magnets, ordered alloys and semimetals, every crystal of over 24 atoms, and those with Pr, Nd or a noble gas.", "properties": {"valence offset": {"bar": "missed, with a mean error in a change of 0.92 eV, against a bar of 0.35 and 1.76 for predicting no change", "least_change_taken_as_resolved": "0.95 eV"}, "conduction offset": {"bar": "missed, with a mean error in a change of 0.70 eV, against a bar of 0.35 and 1.42 for predicting no change", "least_change_taken_as_resolved": "0.95 eV"}}}, "known_limit": "Our DFT code often warns that a k-mesh, which is shifted off Γ, lacks the crystal's symmetry. For 107 bulk crystals with that warning, the HSE06 gaps were within 0.1 eV of VASP's. Its effect on the slabs is untested.", "warnings": ["Nothing tests how far the two crystals would react in time, or whether this interface could be grown. Other faces, endings or oxygen contents can give very different values."], "caution": "Some of these results are doubtful; see the notes after them.", "substrate": {"formula": "BN", "space_group": "F-43m", "lattice_lengths_A": [3.611, 3.611, 3.611], "face": "(110)", "cells_in_the_ending": 1, "outer_planes_before_relaxing": "BN, BN at 1.3 Å, BN at 2.6 Å", "on_the_relaxed_bare_face": "each element's outermost atom lies at a depth of 0.0 Å for N and 0.2 Å for B", "hse06_gap_eV": 5.79, "r2scan_rvv10_gap_without_spin_orbit_coupling_eV": 4.96, "spin_orbit_coupling_included": false, "bare_ionisation_energy_eV": 7.93, "bare_electron_affinity_eV": 2.14}, "film": {"formula": "Ag2O3", "space_group": "Fdd2", "lattice_lengths_A": [10.478, 12.9, 3.621], "face": "(010)", "cells_in_the_ending": 1, "outer_planes_before_relaxing": "O, Ag at 0.5 Å, O at 1.1 Å, Ag at 1.7 Å", "on_the_relaxed_bare_face": "each element's outermost atom lies at a depth of 0.0 Å for O and 0.5 Å for Ag", "note": "The lattice lengths are the unstrained crystal's, and the bare levels the strained film's.", "hse06_gap_eV": 1.7, "r2scan_rvv10_gap_without_spin_orbit_coupling_eV": 0.71, "spin_orbit_coupling_included": true, "bare_ionisation_energy_eV": 7.58, "bare_electron_affinity_eV": 5.87}, "fit": "2 cells of Ag₂O₃(010) on 4 of BN(110), with [001] along [001], in 36.9 Å² and 158 atoms; the film is strained by −0.3% and −2.5% in the plane and +1.2% along its normal", "values": {"valence_offset_eV": 0.07, "conduction_offset_eV": -4.02, "work_of_separation_J_per_m2": 2.33, "shortest_distance_across_A": 1.42, "interface_dipole_eV": -0.29, "alignment": "between types I and II, as the two valence edges are nearly level"}, "standard_errors": {}, "definitions": {"valence_offset_eV": "The film's valence edge less the substrate's.", "conduction_offset_eV": "The film's conduction edge less the substrate's.", "work_of_separation_J_per_m2": "The energy to part the interface into two relaxed slabs, with the film still strained.", "shortest_distance_across_A": "The shortest distance between an atom of the substrate and one of the film.", "interface_dipole_eV": "How far joining raises the film's levels against the substrate's, from where a common vacuum level puts them."}, "search": ["the learned potential PET-MAD, with D3's dispersion, relaxed 32 placings, and has a work of separation of 2.73 J/m² for this one", "BN ends, before relaxing and in one cell of its face, in BN, BN at 1.3 Å, BN at 2.6 Å", "Ag₂O₃ ends, before relaxing and in one cell of its face, in O, Ag at 0.5 Å, O at 1.1 Å, Ag at 1.7 Å"], "other_endings": [], "bonding": "shortest distance across 1.42 Å (O–B, the film's atom first); contacts within 1.17 times their covalent radii and 0.7 Å of both atoms' shortest: O–B 8.1 per nm² at 1.42–1.47 Å, Ag–N 5.4 per nm² at 2.02–2.12 Å", "structure": {"cell_A": [[0.0, 3.611, 0.0], [-10.212, 0.0, 0.0], [0.0, 0.0, 50.4]], "symbols": "B N B N B N B N B N B N B N B N B N B N B N B N B N B N B N B N B N B N B N B N B N B N B N B N B N B N B N B N B N B N B N B N B N B N B N B N B N B N B N B N B N B N B N B N O Ag O Ag O O Ag O Ag O O Ag O Ag O O Ag O Ag O O Ag O Ag O O Ag O Ag O O Ag O Ag O O Ag O Ag O O Ag O Ag O O Ag O Ag O O Ag O Ag O O Ag O Ag O O Ag O Ag O O Ag O Ag O", "substrate_atoms": 88, "positions_from_the_learned_potential_A": [[-7.66, 3.42, 7.45], [-6.38, 2.76, 7.23], [-6.38, 1.8, 8.45], [-7.66, 0.92, 8.47], [-7.66, 3.61, 9.79], [-6.38, 2.71, 9.78], [-6.38, 1.81, 11.05], [-7.66, 0.9, 11.05], [-7.66, 3.61, 12.32], [-6.38, 2.71, 12.32], [-6.38, 1.81, 13.6], [-7.66, 0.9, 13.6], [-7.66, 0.0, 14.88], [-6.38, 2.71, 14.88], [-6.38, 1.81, 16.15], [-7.66, 0.9, 16.15], [-7.66, 3.61, 17.45], [-6.38, 2.71, 17.42], [-6.38, 1.77, 18.72], [-7.66, 0.9, 18.73], [-7.7, 3.49, 20.08], [-6.37, 2.75, 19.86], [-5.11, 3.42, 7.45], [-3.83, 2.76, 7.23], [-3.83, 1.8, 8.45], [-5.11, 0.92, 8.47], [-5.11, 3.61, 9.79], [-3.83, 2.71, 9.78], [-3.83, 1.81, 11.05], [-5.11, 0.9, 11.05], [-5.11, 3.61, 12.32], [-3.83, 2.71, 12.32], [-3.83, 1.81, 13.6], [-5.11, 0.9, 13.6], [-5.11, 0.0, 14.88], [-3.83, 2.71, 14.88], [-3.83, 1.81, 16.15], [-5.11, 0.9, 16.15], [-5.11, 3.61, 17.43], [-3.83, 2.7, 17.4], [-3.84, 1.8, 18.73], [-5.1, 0.92, 18.69], [-5.04, 3.6, 20.01], [-3.81, 2.77, 19.88], [-2.55, 3.42, 7.45], [-1.28, 2.76, 7.23], [-1.28, 1.8, 8.45], [-2.55, 0.92, 8.47], [-2.55, 3.61, 9.79], [-1.28, 2.71, 9.78], [-1.28, 1.81, 11.05], [-2.55, 0.9, 11.05], [-2.55, 3.61, 12.32], [-1.28, 2.71, 12.32], [-1.28, 1.81, 13.6], [-2.55, 0.9, 13.6], [-2.55, 0.0, 14.88], [-1.28, 2.71, 14.88], [-1.28, 1.81, 16.15], [-2.55, 0.9, 16.15], [-2.55, 3.6, 17.4], [-1.28, 2.7, 17.42], [-1.26, 1.77, 18.71], [-2.55, 0.91, 18.7], [-2.57, 3.41, 19.72], [-1.31, 2.71, 19.95], [-0.0, 3.42, 7.45], [-8.94, 2.76, 7.23], [-8.94, 1.8, 8.45], [-0.0, 0.92, 8.47], [-10.21, 3.61, 9.79], [-8.94, 2.71, 9.78], [-8.94, 1.81, 11.05], [-10.21, 0.9, 11.05], [0.0, 3.61, 12.32], [-8.94, 2.71, 12.32], [-8.94, 1.81, 13.6], [-10.21, 0.9, 13.6], [-10.21, 0.0, 14.88], [-8.94, 2.71, 14.88], [-8.94, 1.81, 16.15], [0.0, 0.9, 16.15], [-10.21, 3.6, 17.44], [-8.94, 2.7, 17.4], [-8.94, 1.77, 18.74], [-0.01, 0.89, 18.69], [-10.17, 3.52, 20.04], [-8.94, 2.72, 19.85], [-5.41, 0.8, 43.17], [-4.15, 2.25, 42.72], [-7.95, 1.9, 42.42], [-6.58, 0.67, 41.58], [-5.27, 2.88, 40.97], [-7.81, 0.27, 39.96], [-4.09, 3.48, 39.47], [-5.43, 1.16, 38.84], [-6.79, 3.49, 38.25], [-3.04, 0.26, 37.78], [-5.6, 2.96, 36.67], [-4.21, 0.77, 36.2], [-7.96, 0.26, 35.59], [-6.61, 2.6, 34.97], [-5.25, 1.16, 34.52], [-7.8, 2.07, 33.41], [-4.06, 1.69, 32.95], [-5.41, 2.97, 32.33], [-6.76, 1.68, 31.72], [-3.04, 2.06, 31.25], [-5.6, 1.16, 30.15], [-4.21, 2.58, 29.68], [-7.96, 2.07, 29.07], [-6.61, 0.79, 28.45], [-5.25, 2.97, 27.99], [-7.8, 0.26, 26.88], [-4.07, 3.5, 26.46], [-5.45, 1.12, 25.83], [-6.75, 3.39, 25.21], [-3.04, 0.29, 24.78], [-5.6, 2.8, 23.65], [-4.12, 0.57, 23.11], [-7.59, 0.3, 21.48], [-6.34, 2.28, 21.78], [-4.98, 0.78, 21.25], [-0.3, 2.61, 43.17], [-9.25, 0.45, 42.72], [-2.84, 0.09, 42.42], [-1.47, 2.47, 41.58], [-0.16, 1.08, 40.97], [-2.7, 2.07, 39.96], [-9.19, 1.67, 39.47], [-0.32, 2.96, 38.84], [-1.68, 1.69, 38.25], [-8.15, 2.06, 37.78], [-0.49, 1.16, 36.67], [-9.31, 2.58, 36.2], [-2.86, 2.07, 35.59], [-1.5, 0.79, 34.97], [-0.15, 2.97, 34.52], [-2.7, 0.26, 33.41], [-9.17, 3.49, 32.95], [-0.3, 1.16, 32.33], [-1.66, 3.48, 31.72], [-8.15, 0.26, 31.25], [-0.49, 2.96, 30.15], [-9.31, 0.77, 29.68], [-2.86, 0.26, 29.07], [-1.5, 2.6, 28.45], [-0.15, 1.16, 27.99], [-2.7, 2.07, 26.88], [-9.16, 1.68, 26.37], [-0.28, 2.99, 25.75], [-1.68, 1.73, 25.17], [-8.16, 2.07, 24.65], [-0.63, 1.19, 23.59], [-9.26, 3.21, 23.14], [-3.06, 2.21, 22.68], [-1.36, 1.73, 21.84], [-10.04, 0.65, 21.25]], "relaxed_positions_A": [[-7.66, 3.42, 7.45], [-6.38, 2.76, 7.23], [-6.38, 1.8, 8.45], [-7.66, 0.92, 8.47], [-7.66, 3.61, 9.79], [-6.38, 2.71, 9.78], [-6.38, 1.81, 11.05], [-7.66, 0.9, 11.05], [-7.66, 3.61, 12.32], [-6.38, 2.71, 12.32], [-6.38, 1.81, 13.6], [-7.66, 0.9, 13.6], [-7.66, 0.0, 14.88], [-6.38, 2.71, 14.88], [-6.38, 1.81, 16.15], [-7.66, 0.9, 16.15], [-7.66, 3.61, 17.45], [-6.38, 2.71, 17.43], [-6.38, 1.78, 18.73], [-7.67, 0.91, 18.74], [-7.68, 3.42, 20.18], [-6.36, 2.74, 19.9], [-5.11, 3.42, 7.45], [-3.83, 2.76, 7.23], [-3.83, 1.8, 8.45], [-5.11, 0.92, 8.47], [-5.11, 3.61, 9.79], [-3.83, 2.71, 9.78], [-3.83, 1.81, 11.05], [-5.11, 0.9, 11.05], [-5.11, 3.61, 12.32], [-3.83, 2.71, 12.32], [-3.83, 1.81, 13.6], [-5.11, 0.9, 13.6], [-5.11, 0.0, 14.88], [-3.83, 2.71, 14.88], [-3.83, 1.81, 16.15], [-5.11, 0.9, 16.15], [-5.11, 3.62, 17.44], [-3.83, 2.71, 17.41], [-3.84, 1.81, 18.74], [-5.1, 0.92, 18.73], [-5.03, 3.61, 20.04], [-3.8, 2.77, 19.92], [-2.55, 3.42, 7.45], [-1.28, 2.76, 7.23], [-1.28, 1.8, 8.45], [-2.55, 0.92, 8.47], [-2.55, 3.61, 9.79], [-1.28, 2.71, 9.78], [-1.28, 1.81, 11.05], [-2.55, 0.9, 11.05], [-2.55, 3.61, 12.32], [-1.28, 2.71, 12.32], [-1.28, 1.81, 13.6], [-2.55, 0.9, 13.6], [-2.55, 0.0, 14.88], [-1.28, 2.71, 14.88], [-1.28, 1.81, 16.15], [-2.55, 0.9, 16.15], [-2.55, 3.6, 17.4], [-1.28, 2.71, 17.42], [-1.26, 1.8, 18.71], [-2.54, 0.93, 18.72], [-2.57, 3.44, 19.73], [-1.29, 2.77, 19.98], [-0.0, 3.42, 7.45], [-8.94, 2.76, 7.23], [-8.94, 1.8, 8.45], [-0.0, 0.92, 8.47], [-10.21, 3.61, 9.79], [-8.94, 2.71, 9.78], [-8.94, 1.81, 11.05], [-10.21, 0.9, 11.05], [0.0, 3.61, 12.32], [-8.94, 2.71, 12.32], [-8.94, 1.81, 13.6], [-10.21, 0.9, 13.6], [-10.21, 0.0, 14.88], [-8.94, 2.71, 14.88], [-8.94, 1.81, 16.15], [0.0, 0.9, 16.15], [-10.22, 3.61, 17.42], [-8.94, 2.72, 17.4], [-8.93, 1.78, 18.7], [-0.0, 0.91, 18.67], [-10.15, 3.62, 20.0], [-8.95, 2.74, 19.83], [-5.17, 0.61, 43.19], [-3.91, 2.05, 42.74], [-7.71, 1.7, 42.43], [-6.34, 0.47, 41.59], [-5.03, 2.68, 40.99], [-7.57, 0.07, 39.98], [-3.85, 3.28, 39.49], [-5.19, 0.96, 38.85], [-6.55, 3.29, 38.27], [-2.81, 0.06, 37.8], [-5.36, 2.77, 36.69], [-3.97, 0.57, 36.22], [-7.72, 0.06, 35.61], [-6.37, 2.4, 34.99], [-5.01, 0.96, 34.54], [-7.56, 1.87, 33.43], [-3.82, 1.49, 32.97], [-5.17, 2.77, 32.35], [-6.52, 1.48, 31.74], [-2.81, 1.86, 31.27], [-5.36, 0.96, 30.16], [-3.97, 2.38, 29.7], [-7.72, 1.87, 29.09], [-6.37, 0.59, 28.47], [-5.01, 2.77, 28.01], [-7.56, 0.06, 26.9], [-3.85, 3.28, 26.46], [-5.23, 0.9, 25.86], [-6.52, 3.17, 25.24], [-2.89, 0.11, 24.79], [-5.39, 2.62, 23.69], [-4.01, 0.46, 23.13], [-7.63, 0.12, 21.62], [-6.31, 2.18, 21.85], [-4.99, 0.72, 21.32], [-0.07, 2.41, 43.19], [-9.01, 0.25, 42.74], [-2.6, -0.11, 42.43], [-1.24, 2.28, 41.59], [0.07, 0.88, 40.99], [-2.47, 1.87, 39.98], [-8.95, 1.47, 39.49], [-0.08, 2.76, 38.85], [-1.44, 1.49, 38.27], [-7.91, 1.86, 37.8], [-0.25, 0.96, 36.69], [-9.08, 2.38, 36.22], [-2.62, 1.87, 35.61], [-1.27, 0.59, 34.99], [0.09, 2.77, 34.54], [-2.46, 0.06, 33.43], [-8.93, 3.29, 32.97], [-0.06, 0.96, 32.35], [-1.42, 3.28, 31.74], [-7.91, 0.06, 31.27], [-0.25, 2.77, 30.16], [-9.08, 0.57, 29.7], [-2.62, 0.06, 29.09], [-1.27, 2.4, 28.47], [0.09, 0.96, 28.01], [-2.46, 1.87, 26.9], [-8.93, 1.44, 26.38], [-0.02, 2.73, 25.58], [-1.5, 1.48, 25.17], [-7.91, 1.83, 24.64], [-0.64, 0.88, 23.49], [-9.17, 3.22, 23.52], [-2.97, 2.09, 22.68], [-1.27, 1.71, 21.82], [-9.89, 0.83, 21.12]], "largest_force_eV_per_A": 0.124}, "notes_on_the_results": {"warnings": ["The joined cell has next to no gap in r²SCAN, so the offsets depend on how the states there are filled.", "The joined cell has rearranged, moving an atom of O in Ag₂O₃ by 1.7 Å, and another search could end elsewhere.", "The crystals have begun to react or mix, and the values include that. These atoms have lost at least half of their shortest bonds to their own crystal, and are bonded to the other: 1 O of Ag₂O₃ (from Ag to B)."]}, "run_times": ["structure search with the learned potential PET-MAD and D3 (158 atoms): 568 s on 16 vCPUs (AMD EPYC).", "r²SCAN+rVV10 potentials and edges of a bulk crystal in our DFT code, 2 runs (2 to 10 atoms): 5 to 10 s each on 16 vCPUs (AMD EPYC, Intel Xeon).", "HSE06 band edges of a bulk crystal in our DFT code, 2 runs (2 to 10 atoms): 6 to 29 s each on 16 vCPUs (AMD EPYC, Intel Xeon).", "r²SCAN+rVV10 relaxation of a slab in our DFT code, 4 runs (70 to 158 atoms): 82 to 1,560 s each on 16 vCPUs (AMD EPYC).", "r²SCAN+rVV10 single point of a slab in our DFT code, 3 runs (70 to 158 atoms): 16 to 303 s each on 16 vCPUs (AMD EPYC)."]}